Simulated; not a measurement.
{"reaction": "Ni(tmeda)Cl2 + Cl → Ni(CH3N(CH2)CH2CH2N(CH3)CH3)Cl2 + HCl", "what": "Abstraction in the gas: Cl takes H from C.", "abbreviations": {"tmeda": "tetramethylethylenediamine, C6H16N2"}, "about": "One reaction of two uncharged molecules in the gas. The first is a precursor for atomic layer or chemical vapour deposition, a fragment of one or the product of its earlier exchanges, and the other a co-reactant, etchant, by-product or radical that it may meet. Such reactions run where doses overlap, and are only analogues of those on a surface. The reaction was listed by rule, so the same pair may react faster in another way, and its molecules may never have been made. Each is taken as a monomer, though some, such as BH3 and many of Al's, dimerise. Formulas show which atoms are joined, and no multiple bonds.", "method": {"program": "PySCF 2.15.1, in Gaussian basis sets with density fitting. Elements beyond Kr have scalar-relativistic core potentials, and lighter ones no relativity.", "search": "The learned potential OrbMol-v2 searched each molecule's shapes, conformers and spins. It sought the path from random guesses with the bonds half made, and by drawing the free molecules together, and followed each saddle down on both sides. Isomers of one complex are taken to interconvert freely.", "structures": "The lowest few forms of each molecule and the lowest path's saddles were relaxed in ωB97X-D3(BJ), in def2-TZVP with def2-SVP on C and H. So were that path's intermediates, and the reactants' complex and the deepest one where the potential binds them by over 34 kJ/mol, in one whole spin. That functional also gave the harmonic vibrations (by finite differences), the dipoles, the Mayer bond orders and the Hirshfeld charges, whose free atoms are spherical, spin-restricted Hartree–Fock ones.", "energies": "Single points on those structures in def2-TZVPD, with no counterpoise correction. ωB97M-V is the main method, and each molecule has the spin that is lowest in it. Open shells are unrestricted, and so is a singlet saddle, pair's complex or molecule with a partly filled d shell, where ωB97X-D3(BJ) finds that lower. Those states were tested for stability only in that functional, from which the others start. The d⁰ molecules of Cr, Ru and Os were tested too, unless a doubt says otherwise, but are taken as open shells only where all four functionals prefer that by 8 kJ/mol or more, since exact exchange favours it. Other singlet molecules are restricted and untested. r²SCAN has no exact exchange, and usually puts barriers too low. Spin–orbit coupling is left out, but for the levels of free O, OH and halogen atoms, which are from separate first-order PBE0 runs in our DFT code.", "thermal_terms": "Ideal gases at 1 bar, of rigid rotors with unscaled harmonic vibrations, each in one conformer. The entropy of modes under about 100 cm⁻¹ is damped by Grimme's formula. All the methods share these terms.", "rates": "Transition-state theory from the free reactants over each saddle, with Eckart's tunnelling. That is in series with their meeting, as hard spheres 5 Å across, and with the products' parting, by detailed balance with such a meeting (or for a single product, with its falling apart at kT/h). They're forward rates, in the limit of high pressure, with any complex in a steady state. An error of 10 kJ/mol changes one eightfold at 300 °C. The shared entropies' error can be tenfold too, and isn't in the spread."}, "known_errors": ["Against measurements on small molecules, ωB97M-V missed three of our five marks. Its reaction enthalpies are off by 7 kJ/mol on average (8%) in 27 cases with no transition metal, which passed, and by 20 (24%) in 14 with one, which missed. Its 16 rates of abstraction are off threefold on average, which passed. Its 12 other rates are off twentyfold, and their changes between like cases by 106%, which missed. The worst are its only two of transition metals: Ti(NMe2)4 with NH3 is ten million times too slow, for no known reason, and Fe(CO)4 with H2, which changes spin, 20,000 times too fast. Its 20 activation energies are off by 7 kJ/mol (42%), which missed. In that order CCSD(T), which lacks that Ti case, is off by 6%, 16%, elevenfold, eightfold and 21%. Four more cases have no calculated rate. Nearly all the rates are of silanes and germanes, and none is of Mo, W, Ru, Rh or Ir, nor of an exchange between centres, a silylation, an addition to an oxo or a transfer of O.", "In 47 random cases with a rate, most of them small, a separate search from other random starts gave one over ten times higher in 1 (2%), by 300,000 times, and over ten times lower in 2.", "DFT refines only the potential's lowest saddle for a stage, unless that fails. "], "molecules": {"Ni(tmeda)Cl2": {"spin": "triplet", "reacting_bonds": ["C–H 1.10 Å, order 0.94"], "charges_e": ["Ni +0.28", "C -0.06"], "dipole_D": 8.09, "symmetry_number": 2}, "Cl": {"spin": "doublet", "dipole_D": 0.0, "symmetry_number": 1}, "Ni(CH3N(CH2)CH2CH2N(CH3)CH3)Cl2": {"spin": "doublet", "charges_e": ["Ni +0.20"], "dipole_D": 8.56, "symmetry_number": 1}, "HCl": {"spin": "singlet", "reacting_bonds": ["Cl–H 1.28 Å, order 0.99"], "charges_e": ["Cl -0.13"], "dipole_D": 1.26, "symmetry_number": 1}}, "reaction_enthalpy_at_298_K_kJ_mol": {"ωB97M-V": -76.0, "PW6B95-D3(BJ)": -93.8, "PBE0-D3(BJ)": -91.4, "r²SCAN-D4": -120.4, "range": "44.4 kJ/mol, 47% of their mean size", "signs": "agree"}, "of_which_zero_point_kJ_mol": -15.1, "reaction_entropy_at_298_K_J_mol_K": 22.1, "ωB97M-V_reaction_free_energy_at_1_bar_kJ_mol": {"100 °C": -84.2, "200 °C": -86.4, "300 °C": -88.6, "400 °C": -90.7}, "paths": [{"whole_spin": "doublet", "tries": 208, "path": "The lowest found. A lower one may exist.", "stages": [{"saddle_between": "the reactants' complex and the products' complex, by descents in DFT", "imaginary_mode_cm-1": "978i", "enthalpy_over_the_free_reactants_at_298_K_kJ_mol": {"ωB97M-V": 64.9, "PW6B95-D3(BJ)": 41.8, "PBE0-D3(BJ)": 42.1, "r²SCAN-D4": 12.4, "range": "52.5 kJ/mol, 130% of their mean size", "signs": "agree"}, "of_which_zero_point_kJ_mol": -17.7, "entropy_at_298_K_J_mol_K": -137.3, "parting": ["C–H 1.39 Å, order 0.42"], "forming": ["Cl–H 1.46 Å, order 0.60"], "charge_on_the_first_reactants_atoms_e": 0.14, "spin_on_them": 0.66, "structure_Å": "Ni 0.00 0.00 0.00; C 2.69 -0.74 -0.67; H 2.68 -1.15 0.35; H 3.46 -1.26 -1.26; H 2.91 0.33 -0.61; N 1.35 -0.91 -1.29; C 1.32 -0.29 -2.58; H -0.03 -0.09 -2.86; H 1.58 -0.93 -3.43; H 1.68 0.74 -2.57; C 0.94 -2.33 -1.37; H 1.76 -2.95 -1.78; H 0.10 -2.39 -2.07; C 0.53 -2.81 0.00; H 1.39 -2.81 0.68; H 0.15 -3.84 -0.05; N -0.49 -1.90 0.56; C -0.51 -2.04 2.03; H -1.30 -1.40 2.44; H 0.45 -1.72 2.44; H -0.70 -3.10 2.30; C -1.83 -2.22 0.02; H -2.55 -1.49 0.42; H -1.84 -2.14 -1.07; H -2.12 -3.25 0.32; Cl 0.86 1.95 -0.46; Cl -1.57 0.84 1.24; Cl -1.48 -0.15 -3.02"}], "lowest_complexes_found": [{"what": "the products' complex", "enthalpy_over_the_free_reactants_at_298_K_kJ_mol": {"ωB97M-V": -110.6, "PW6B95-D3(BJ)": -129.1, "PBE0-D3(BJ)": -131.9, "r²SCAN-D4": -159.6, "range": "49.0 kJ/mol, 37% of their mean size", "signs": "agree"}, "entropy_at_298_K_J_mol_K": -111.4, "parting": ["C–H 3.29 Å, order 0.00"], "forming": ["Cl–H 1.32 Å, order 0.87"], "charge_on_the_first_reactants_atoms_e": 0.18, "spin_on_them": 1.0}, {"what": "the reactants' complex", "enthalpy_over_the_free_reactants_at_298_K_kJ_mol": {"ωB97M-V": -76.7, "PW6B95-D3(BJ)": -96.2, "PBE0-D3(BJ)": -90.6, "r²SCAN-D4": -146.0, "range": "69.3 kJ/mol, 68% of their mean size", "signs": "agree"}, "entropy_at_298_K_J_mol_K": -150.9, "parting": ["C–H 1.10 Å, order 0.94"], "forming": ["Cl–H 2.75 Å, order 0.02"], "other_bonds_between_the_two": ["Ni–Cl 2.16 Å, order 0.91"], "charge_on_the_first_reactants_atoms_e": 0.2, "spin_on_them": 1.1}]}], "rates": {"°C": [100, 200, 300, 400], "log10_rate_constant_cm3_per_molecule_and_s": {"ωB97M-V": [-22.4, -20.5, -19.1, -18.2], "PW6B95-D3(BJ)": [-19.2, -17.9, -17.0, -16.4], "PBE0-D3(BJ)": [-19.2, -17.9, -17.0, -16.4], "r²SCAN-D4": [-15.1, -14.7, -14.3, -14.1], "range": [7.3, 5.8, 4.8, 4.1]}, "ωB97M-V_log10_chance_per_collision": [-13.0, -11.1, -9.8, -8.9], "ωB97M-V_limited_at_300_°C_by": "a saddle", "ωB97M-V_tunnelling_factor_at_the_highest_saddle": [1.9, 1.5, 1.3, 1.2]}, "doubts": ["Some of these results are doubtful; see the notes after them."], "notes_on_the_results": {"doubts": ["Ni(CH3N(CH2)CH2CH2N(CH3)CH3)Cl2 mixes spins (⟨S²⟩ is 1.21 in ωB97M-V, for 0.75), so one determinant describes it poorly, and nothing was projected out.", "The doublet saddle mixes spins (⟨S²⟩ is 1.16 in ωB97M-V, for 0.75), so one determinant describes it poorly, and nothing was projected out.", "A complex mixes spins (⟨S²⟩ is 1.20 in ωB97M-V, for 0.75), so one determinant describes it poorly, and nothing was projected out.", "On the potential the doublet saddle's descent towards the products stops in a strained form, about 85 kJ/mol over them. The way between the two wasn't sought, so the barrier may be higher.", "DFT didn't confirm the potential's lowest saddle for a stage of the doublet path, so the one given is from its next, which was up to 39 kJ/mol higher."]}, "run_times": ["search over shapes, conformers and spins, with the learned potential OrbMol-v2, 2 runs (26 to 27 atoms): 150 to 292 s each on 16 vCPUs (AMD EPYC).", "ωB97X-D3(BJ) relaxations and vibrations, and single points in four functionals, in PySCF, 2 runs (26 to 27 atoms): 5,583 to 6,452 s each on 16 vCPUs (AMD EPYC, Intel Xeon).", "ωB97X-D3(BJ) relaxations and vibrations, and single points in four functionals, in PySCF, 2 runs (1 to 2 atoms): 4 to 8 s each on 4 vCPUs (AMD EPYC).", "search over shapes, conformers and spins, with the learned potential OrbMol-v2 (2 atoms): 10 s on 4 vCPUs (AMD EPYC).", "search for a reaction's path, with the learned potential OrbMol-v2, 2 runs (28 atoms): 1,062 to 1,628 s each on 16 vCPUs (AMD EPYC, Intel Xeon).", "ωB97X-D3(BJ) saddle search and vibrations, and single points in four functionals, in PySCF (28 atoms): 39,655 s on 16 vCPUs (AMD EPYC).", "ωB97X-D3(BJ) descents from a saddle, in PySCF (28 atoms): 9,088 s on 16 vCPUs (AMD EPYC).", "ωB97X-D3(BJ) relaxation of a complex, its vibrations, and single points in four functionals, in PySCF, 2 runs (28 atoms): 7,725 to 9,580 s each on 16 vCPUs (AMD EPYC, Intel Xeon)."]}